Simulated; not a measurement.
{"formula": "TlLu2CuS4", "space_group": "Cmcm", "property": "Bader charges", "method": {"name": "r²SCAN, with Bader's analysis of the density", "program": "our DFT code", "known_error": "In our tests on over 100 crystals, our DFT code's and VASP's mean charges of an element differed by 0.01 e in the median, and by about 0.3 e at most, in perchlorates, where our DFT code's match a calculation with all the electrons."}, "notes": ["Sites are numbered by element in the order of the structure's list, and are given only where an element's atoms differ by 0.05 e or more.", "A Bader charge is not an oxidation state: in a salt it's usually smaller, and in an alloy it also counts how the atoms share the space.", "Our own script averages the atoms' charges, and gives any maximum of the density on a bond between two like atoms of a non-metal or metalloid to those atoms.", "The values leave out spin–orbit coupling.", "The remaining notes are on the crystal's structure and ground state.", "r²SCAN puts Cu's and Ag's filled d levels too high, so such a compound's gap is typically 0.6 to 1.1 eV too narrow, and can close."], "structure": {"cell": {"a": 3.881, "b": 13.325, "c": 13.58}, "sites": [["Tl", "4c", 0, 0.1081, 0.25], ["Lu", "8f", 0, 0.3663, 0.0629], ["Cu", "4c", 0, 0.8321, 0.25], ["S", "4a", 0, 0, 0], ["S", "4c", 0, 0.4275, 0.25], ["S", "8f", 0, 0.2616, 0.6071]], "relaxed_in": "r²SCAN", "starting_structure": "a guess, made by putting other elements into another crystal's structure, and relaxing or resizing it with learned potentials"}, "values": {"mean_charges_e": {"Tl": 0.65, "Lu": 1.98, "Cu": 0.46, "S": -1.27}, "charges_of_unlike_sites_e": {"S1": -1.39, "S2": -1.17, "S3": -1.26}, "mean_basin_volumes_Å3": {"Tl": 27.3, "Lu": 13.9, "Cu": 12.7, "S": 26.9}}, "ground_state": {"method": "r²SCAN", "program": "our DFT code", "energy_above_hull_meV_per_atom": 0, "magnetic_order": "none"}, "run_times": {"this_property": ["Our DFT code, r²SCAN single point with Bader charges (16 atoms, 180 k-points): 19 s on 16 vCPUs (Intel Xeon)."]}}